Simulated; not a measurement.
{"material": "amorphous Si₅₈Al₂₅La₁₇ oxynitride with 39% N", "family": "silicate, aluminate and oxynitride glasses", "design": {"Al": 25, "Mg": 0, "Sr": 0, "La": 17, "Y": 0, "Sc": 0, "Ta": 0, "Ti": 0, "nitrogen": 39}, "nominal_atomic_percent": {"Si": 23.22, "Al": 10.01, "La": 6.81, "O": 36.58, "N": 23.39}, "method": "One small cell of this glass, which a learned potential quenched from the melt. r²SCAN in the DFT code relaxed the atoms without spin, in a cell whose volume the potential had set, and HSE06 was run on the result. A gap lies between a cell's highest filled and lowest empty levels at Γ, so tail and defect states count. The formation energy is from the elements' crystals and O₂ and N₂ molecules, with no correction. The quench is many orders of magnitude faster than any real melt's, and the glass has no hydrogen or pores, so a deposited film may be denser or lighter. This composition may crystallise, unmix or lose nitrogen when it is really melted.", "check_against_measurements": "None of these values has been checked against measurements.", "atoms_in_the_cell": {"Al": 8, "La": 5, "N": 19, "O": 29, "Si": 19}, "shows_crystalline_order": false, "formation_energy_ev_per_atom": -2.31, "r2scan_gap_ev": 3.043, "hse06_gap_ev": 4.347, "relaxation": {"converged": true, "steps": 7, "energy_change_ev": -0.14, "largest_force_left_ev_per_angstrom": 0.039}, "structure_from_the_learned_potential": {"cubic_cell_side_angstrom": 10.115, "positions_angstrom": {"Al": [[3.485, 4.851, 9.273], [5.844, 6.2, 1.219], [5.656, 2.971, 6.542], [2.612, 7.076, 4.405], [1.37, 3.957, 1.292], [6.223, 3.357, 2.466], [7.735, 8.746, 2.173], [8.835, 6.086, 1.757]], "La": [[1.173, 1.632, 8.984], [7.798, 5.981, 7.738], [1.244, 9.338, 2.252], [9.709, 3.882, 4.452], [0.029, 9.489, 5.796]], "N": [[7.499, 5.581, 0.42], [1.67, 7.712, 0.571], [3.304, 5.092, 7.422], [3.841, 10.091, 1.712], [5.58, 6.781, 7.877], [5.025, 9.31, 4.154], [7.197, 2.761, 0.72], [4.516, 1.721, 5.824], [3.349, 7.58, 2.717], [9.082, 3.676, 8.919], [6.058, 7.988, 1.865], [7.776, 0.492, 2.43], [9.634, 4.326, 1.545], [9.191, 7.868, 1.262], [4.094, 6.908, 5.489], [6.626, 2.525, 8.035], [5.441, 9.208, 6.573], [9.988, 6.334, 8.927], [1.755, 4.121, 9.587]], "O": [[1.802, 0.928, 6.438], [0.721, 4.405, 7.109], [2.691, 1.172, 3.882], [4.996, 9.004, 9.354], [4.007, 6.141, 0.396], [2.091, 5.342, 2.076], [9.071, 7.122, 6.001], [7.462, 8.634, 8.146], [1.406, 8.426, 4.411], [4.846, 2.339, 2.714], [4.912, 3.899, 9.581], [7.555, 2.906, 3.584], [8.51, 8.587, 3.871], [1.692, 5.681, 5.06], [6.677, 7.123, 5.085], [8.902, 1.017, 7.826], [9.771, 1.389, 0.708], [5.697, 4.668, 6.267], [5.033, 1.377, 9.936], [5.751, 4.975, 2.432], [2.287, 3.285, 5.435], [7.623, 0.22, 9.99], [8.62, 5.977, 3.578], [8.428, 3.39, 6.312], [9.482, 1.316, 4.446], [2.703, 0.217, 9.429], [9.922, 9.074, 8.981], [6.967, 0.907, 5.166], [2.284, 2.375, 1.628]], "Si": [[8.18, 1.269, 1.01], [0.13, 7.637, 9.981], [8.453, 9.767, 8.756], [8.278, 2.649, 7.728], [0.425, 4.773, 8.716], [4.66, 5.888, 6.749], [5.312, 8.026, 5.283], [8.361, 4.095, 0.39], [5.753, 8.438, 8.046], [4.666, 8.72, 2.567], [3.478, 1.575, 2.454], [2.119, 4.703, 6.285], [2.742, 6.676, 1.389], [4.144, 0.055, 10.102], [2.835, 1.727, 5.456], [8.233, 7.182, 4.621], [5.899, 2.653, 9.563], [5.439, 0.334, 5.401], [7.938, 1.319, 3.896]]}}, "structure_relaxed_by_dft": {"cubic_cell_side_angstrom": 10.115, "positions_angstrom": {"Al": [[3.489, 4.857, 9.261], [5.847, 6.174, 1.228], [5.658, 2.982, 6.551], [2.634, 7.061, 4.393], [1.39, 3.953, 1.303], [6.201, 3.373, 2.486], [7.741, 8.751, 2.169], [8.836, 6.076, 1.749]], "La": [[1.185, 1.648, 8.96], [7.782, 5.954, 7.772], [1.277, 9.293, 2.205], [9.693, 3.92, 4.421], [0.054, 9.473, 5.755]], "N": [[7.509, 5.565, 0.444], [1.665, 7.669, 0.558], [3.314, 5.082, 7.408], [3.881, 10.107, 1.709], [5.57, 6.803, 7.874], [5.04, 9.308, 4.144], [7.182, 2.76, 0.734], [4.516, 1.73, 5.842], [3.331, 7.607, 2.698], [9.089, 3.674, 8.926], [6.064, 7.958, 1.88], [7.748, 0.499, 2.427], [9.641, 4.315, 1.573], [9.199, 7.864, 1.267], [4.104, 6.904, 5.481], [6.636, 2.53, 8.042], [5.449, 9.205, 6.556], [9.963, 6.314, 8.943], [1.763, 4.109, 9.594]], "O": [[1.806, 0.932, 6.437], [0.72, 4.402, 7.115], [2.709, 1.161, 3.899], [4.986, 9.045, 9.347], [4.005, 6.132, 0.397], [2.097, 5.338, 2.088], [9.081, 7.116, 5.988], [7.454, 8.635, 8.158], [1.434, 8.415, 4.431], [4.863, 2.315, 2.758], [4.942, 3.941, 9.543], [7.569, 2.924, 3.568], [8.529, 8.599, 3.875], [1.685, 5.685, 5.067], [6.684, 7.141, 5.056], [8.914, 1.001, 7.828], [9.745, 1.396, 0.67], [5.721, 4.68, 6.304], [4.937, 1.439, 9.877], [5.698, 4.973, 2.448], [2.286, 3.287, 5.429], [7.596, 0.21, 9.992], [8.612, 5.984, 3.569], [8.438, 3.343, 6.308], [9.48, 1.339, 4.429], [2.644, 0.192, 9.485], [9.908, 9.059, 8.997], [6.959, 0.925, 5.142], [2.303, 2.384, 1.667]], "Si": [[8.163, 1.265, 1.002], [0.118, 7.616, 9.978], [8.45, 9.761, 8.771], [8.288, 2.636, 7.741], [0.43, 4.768, 8.724], [4.662, 5.898, 6.747], [5.322, 8.027, 5.272], [8.365, 4.08, 0.412], [5.74, 8.46, 8.04], [4.68, 8.724, 2.557], [3.493, 1.572, 2.472], [2.114, 4.702, 6.287], [2.753, 6.66, 1.386], [4.12, 0.074, 10.101], [2.832, 1.732, 5.456], [8.237, 7.192, 4.618], [5.898, 2.67, 9.569], [5.434, 0.337, 5.391], [7.937, 1.337, 3.883]]}}, "run_times": ["a learned potential's quench at 7 K/ps in LAMMPS, 4 melts to a run, 4 runs (397 to 402 atoms): 3,137 to 4,922 s each on 4 vCPUs (AMD EPYC, Intel Xeon).", "a learned potential's quench of 6 small cells in LAMMPS (80 atoms): 243 s on 4 vCPUs (AMD EPYC).", "r²SCAN relaxation, 6 runs (80 atoms): 21 to 52 s each on 16 vCPUs (AMD EPYC).", "r²SCAN single point, 6 runs (80 atoms): 7 to 14 s each on 16 vCPUs (AMD EPYC, Intel Xeon).", "HSE06 single point, 6 runs (80 atoms): 12 to 23 s each on 16 vCPUs (AMD EPYC)."]}